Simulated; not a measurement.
{"material": "amorphous As₃₅Si₉Te₄₃.₇S₁₂.₃", "family": "chalcogenide glasses", "design": {"Ge": 0, "As": 35, "Sb": 0, "Si": 9, "Ga": 0, "chalcogens": {"Te": 78, "S": 22}}, "nominal_atomic_percent": {"As": 35, "Si": 9, "Te": 43.68, "S": 12.32}, "method": "One small cell of this glass, which a learned potential quenched from the melt. r²SCAN-D3 in the DFT code relaxed the atoms without spin, in a cell whose volume the potential had set, and HSE06 was run on the result. A gap lies between a cell's highest filled and lowest empty levels at Γ. The gap without tail states leaves about four orbitals per hundred atoms out of each band. The formation energy is from the elements' crystals, with no correction. The quench is many orders of magnitude faster than any real melt's, and the glass has no hydrogen or pores, so a deposited film may be denser or lighter. This composition may crystallise or unmix when it is really melted. In tests r²SCAN-D3 lowered the potential's resting cells by 20 to 75 meV/atom, so the potential's structures are approximate.", "check_against_measurements": "None of these values has been checked against measurements.", "atoms_in_the_cell": {"As": 28, "S": 10, "Si": 7, "Te": 35}, "shows_crystalline_order": false, "formation_energy_ev_per_atom": -0.008, "r2scan_gap_ev": 0.584, "r2scan_gap_without_tail_states_ev": 1.095, "hse06_gap_ev": 0.88, "hse06_gap_without_tail_states_ev": 1.435, "relaxation": {"converged": true, "steps": 22, "energy_change_ev": -2.254, "largest_force_left_ev_per_angstrom": 0.043}, "structure_from_the_learned_potential": {"cubic_cell_side_angstrom": 13.686, "positions_angstrom": {"As": [[8.921, 11.163, 1.797], [10.893, 7.805, 4.129], [1.897, 13.29, 0.978], [4.706, 11.61, 1.601], [10.935, 4.076, 2.849], [13.056, 6.762, 3.292], [2.272, 4.283, 11.283], [7.006, 10.508, 3.353], [9.114, 5.193, 4.093], [0.278, 8.11, 7.154], [12.698, 4.707, 12.115], [2.909, 12.424, 3.065], [2.317, 0.277, 7.222], [2.476, 9.028, 8.129], [3.942, 0.889, 3.783], [0.988, 2.23, 6.457], [4.549, 0.17, 6.096], [9.065, 5.332, 11.452], [3.407, 5.148, 0.714], [11.24, 3.236, 9.037], [5.142, 10.946, 10.479], [1.092, 12.096, 6.054], [9.609, 9.104, 12.018], [2.4, 3.038, 13.453], [12.776, 4.657, 4.54], [1.211, 2.652, 9.723], [3.991, 13.031, 13.362], [7.648, 12.03, 13.498]], "S": [[0.958, 1.559, 4.261], [4.397, 3.666, 10.733], [10.568, 5.614, 1.149], [11.897, 8.92, 11.761], [11.333, 12.36, 12.649], [6.571, 5.866, 9.018], [13.136, 10.407, 1.209], [0.839, 11.027, 11.988], [4.33, 7.297, 10.878], [3.874, 7.387, 7.357]], "Si": [[9.46, 11.511, 12.054], [10.524, 4.408, 13.1], [1.348, 11.037, 0.386], [5.271, 7.571, 8.954], [0.768, 3.482, 3.316], [12.575, 10.625, 12.813], [5.504, 5.482, 10.848]], "Te": [[0.027, 3.019, 0.931], [10.254, 1.483, 2.477], [6.394, 9.893, 12.568], [6.874, 5.273, 12.942], [5.36, 1.476, 0.386], [13.399, 11.327, 8.141], [3.16, 9.374, 0.989], [2.951, 3.995, 6.701], [5.442, 2.556, 6.734], [11.764, 5.823, 9.748], [6.283, 13.315, 10.243], [9.587, 10.516, 6.497], [10.756, 7.12, 6.679], [0.476, 5.626, 8.109], [12.739, 2.2, 11.188], [12.075, 0.105, 8.253], [11.189, 0.662, 5.641], [2.591, 0.419, 9.891], [1.521, 6.892, 0.289], [8.916, 12.549, 9.808], [9.507, 8.77, 0.975], [3.241, 10.609, 6.167], [11.465, 10.376, 4.48], [9.67, 2.049, 13.472], [7.714, 12.211, 5.258], [3.021, 4.607, 3.306], [7.325, 8.211, 4.637], [5.896, 6.778, 2.771], [6.367, 0.431, 2.801], [6.929, 4.194, 3.086], [1.262, 7.856, 4.738], [8.642, 1.568, 6.358], [9.503, 4.386, 6.575], [6.553, 9.707, 8.626], [8.92, 2.98, 10.252]]}}, "structure_relaxed_by_dft": {"cubic_cell_side_angstrom": 13.686, "positions_angstrom": {"As": [[8.819, 10.98, 1.906], [10.937, 7.94, 4.034], [1.833, 13.11, 1.266], [4.77, 11.434, 1.635], [10.943, 4.01, 2.901], [13.189, 7.103, 3.246], [2.157, 4.236, 11.069], [6.847, 10.382, 3.436], [9.274, 5.405, 4.062], [0.266, 8.168, 7.267], [12.858, 4.343, 12.234], [3.137, 12.408, 3.255], [2.236, 0.346, 6.907], [2.458, 8.879, 8.386], [4.102, 1.005, 3.637], [0.826, 2.344, 6.261], [4.555, 0.433, 6.023], [9.198, 5.197, 11.603], [3.073, 5.261, 0.309], [10.995, 3.571, 8.604], [5.179, 10.93, 10.568], [1.221, 11.876, 6.047], [9.596, 9.057, 12.023], [2.45, 2.987, 13.211], [12.84, 4.888, 4.294], [1.109, 2.535, 9.528], [3.841, 12.908, 13.479], [7.711, 12.048, 13.623]], "S": [[0.866, 1.673, 4.038], [4.323, 3.677, 10.605], [10.951, 5.55, 1.191], [11.889, 8.933, 11.703], [11.421, 12.3, 12.61], [6.597, 5.845, 9.106], [13.071, 10.17, 1.191], [0.942, 11.032, 12.151], [4.353, 7.295, 11.024], [3.823, 7.263, 7.554]], "Si": [[9.49, 11.474, 12.156], [10.658, 4.189, 13.248], [1.32, 10.882, 0.591], [5.267, 7.529, 9.089], [0.743, 3.606, 3.017], [12.653, 10.565, 12.802], [5.483, 5.463, 10.906]], "Te": [[0.048, 2.663, 0.68], [10.523, 0.431, 2.309], [6.464, 9.948, 12.681], [6.934, 5.104, 12.937], [5.207, 1.374, 0.432], [13.296, 11.468, 8.092], [3.171, 9.321, 1.228], [2.785, 4.165, 6.29], [5.081, 2.752, 6.978], [11.757, 5.837, 9.743], [6.36, 13.233, 10.235], [9.797, 10.903, 6.427], [10.795, 7.302, 6.605], [0.517, 5.712, 8.301], [12.684, 1.959, 10.95], [12.222, 0.28, 7.947], [11.031, 1.083, 5.006], [2.552, 0.338, 9.49], [1.029, 6.715, 13.578], [9.006, 12.551, 9.895], [9.349, 8.593, 0.931], [3.49, 10.768, 6.843], [11.526, 10.524, 4.35], [9.501, 2.032, 0.208], [7.629, 12.159, 5.2], [3.031, 4.679, 2.881], [7.615, 8.378, 5.019], [5.628, 6.632, 4.324], [6.56, 0.573, 2.755], [7.037, 4.511, 3.128], [1.312, 8.058, 4.884], [8.697, 1.758, 6.346], [9.311, 4.647, 6.645], [6.488, 9.681, 8.668], [8.964, 3.004, 10.137]]}}, "run_times": ["a learned potential's quench at 0.5 K/ps in LAMMPS, 4 melts to a run, 4 runs (399 to 401 atoms): 4,586 to 5,233 s each on 4 vCPUs (AMD EPYC, Intel Xeon).", "a learned potential's quench of 6 small cells in LAMMPS (80 atoms): 198 s on 4 vCPUs (AMD EPYC).", "r²SCAN-D3 relaxation, 6 runs (80 to 81 atoms): 194 to 394 s each on 16 vCPUs (Intel Xeon).", "r²SCAN-D3 single point, 6 runs (80 to 81 atoms): 9 to 21 s each on 16 vCPUs (Intel Xeon).", "HSE06 single point, 6 runs (80 to 81 atoms): 37 to 76 s each on 16 vCPUs (Intel Xeon)."]}